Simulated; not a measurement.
{"material": "Fd-3m La₂Zr₂O₇(110) on P2/c InNbO₄(110)", "family": "junctions of semiconductors and insulators", "design": {"substrate": "InNbO4", "film": "La2Zr2O7", "fit": 1}, "method": "One abrupt interface between two stoichiometric slabs in vacuum, at 0 K, with the film strained to the substrate. Indices are on the axes of each space group's standard setting. Each crystal was relaxed beforehand in r²SCAN+rVV10 in VASP. The learned potential PET-MAD ranked its faces and endings, and with D3 chose the arrangement, and but for magnetic metals and some other magnets set the film's thinning and inner displacements and each slab's far face, which DFT holds as they are. r²SCAN+rVV10 in our DFT code (PAW, 480 eV, dipole correction) relaxed up to 6 Å on each side of the interface, and the same atoms of each slab alone, for up to three pairs of endings. The values are those of the pair with the highest work of separation less the cost of its two cuts, which is the potential's less what the bare slabs gain in DFT. Band edges are those of the unstrained bulk crystals in HSE06, plus any spin–orbit shift from r²SCAN in VASP, lined up by the atoms' potentials in each slab's middle, and followed to the interface along any field there.", "check_against_measurements": {"summary": "The valence offsets were compared with published measurements on 103 pairs, whatever face was measured, and the conduction offsets on 40, many of them derived from measured gaps. They were 0.91 and 0.93 eV off (root mean square). Half of the valence offsets were within 0.38 eV, but 19 missed by over 1 eV, and the worst by 3.9 eV. Sorted afterwards, those with a face that is said to be made neutral by a partly filled plane, or with a warning of a field, did no better than predicting no change, and those with a gap of over 6 eV were about 1.2 eV off. The work and the dipole are unchecked. About a fifth of the library was added after this comparison: most of its magnets, ordered alloys and semimetals, every crystal of over 24 atoms, and those with Pr, Nd or a noble gas.", "properties": {"valence offset": {"bar": "missed, with a mean error in a change of 0.92 eV, against a bar of 0.35 and 1.76 for predicting no change", "least_change_taken_as_resolved": "0.95 eV"}, "conduction offset": {"bar": "missed, with a mean error in a change of 0.70 eV, against a bar of 0.35 and 1.42 for predicting no change", "least_change_taken_as_resolved": "0.95 eV"}}}, "known_limit": "Our DFT code often warns that a k-mesh, which is shifted off Γ, lacks the crystal's symmetry. For 107 bulk crystals with that warning, the HSE06 gaps were within 0.1 eV of VASP's. Its effect on the slabs is untested.", "warnings": ["Nothing tests how far the two crystals would react in time, or whether this interface could be grown. Other faces, endings or oxygen contents can give very different values."], "caution": "Some of these results are doubtful; see the notes after them.", "substrate": {"formula": "InNbO4", "space_group": "P2/c", "lattice_lengths_A": [4.849, 5.783, 5.146], "face": "(110)", "cells_in_the_ending": 1, "outer_planes_before_relaxing": "InNbO₂, O₂ at 0.8 Å, O₂ at 2.0 Å, InNbO₂ at 2.7 Å", "on_the_relaxed_bare_face": "each element's outermost atom lies at a depth of 0.0 Å for O, 0.6 Å for In and 0.7 Å for Nb", "hse06_gap_eV": 4.87, "r2scan_rvv10_gap_without_spin_orbit_coupling_eV": 3.82, "spin_orbit_coupling_included": true, "bare_ionisation_energy_eV": 8.07, "bare_electron_affinity_eV": 3.2}, "film": {"formula": "La2Zr2O7", "space_group": "Fd-3m", "lattice_lengths_A": [10.784, 10.784, 10.784], "face": "(110)", "cells_in_the_ending": 1, "outer_planes_before_relaxing": "O₂, LaZr at 0.3 Å, O₂ at 0.7 Å, La₂Zr₂O₆ at 2.2 Å (the cut goes through a plane of O₄, and leaves it partly filled, with O₂)", "on_the_relaxed_bare_face": "each element's outermost atom lies at a depth of 0.0 Å for O, 0.2 Å for La and 0.3 Å for Zr", "note": "The lattice lengths are the unstrained crystal's, and the bare levels the strained film's.", "hse06_gap_eV": 5.55, "r2scan_rvv10_gap_without_spin_orbit_coupling_eV": 4.49, "spin_orbit_coupling_included": true, "bare_ionisation_energy_eV": 6.57, "bare_electron_affinity_eV": 1.02}, "fit": "1 cell of La₂Zr₂O₇(110) on 2 of InNbO₄(110), with [1-10] along [1-10], in 77.7 Å² and 230 atoms; the film is strained by −0.9% and −4.6% in the plane and +2.5% along its normal", "values": {"valence_offset_eV": 0.35, "conduction_offset_eV": 1.03, "work_of_separation_J_per_m2": 1.58, "shortest_distance_across_A": 2.09, "interface_dipole_eV": -1.14, "alignment": "staggered (type II), with the lower conduction edge in InNbO₄ and the higher valence edge in La₂Zr₂O₇"}, "standard_errors": {}, "definitions": {"valence_offset_eV": "The film's valence edge less the substrate's.", "conduction_offset_eV": "The film's conduction edge less the substrate's.", "work_of_separation_J_per_m2": "The energy to part the interface into two relaxed slabs, with the film still strained.", "shortest_distance_across_A": "The shortest distance between an atom of the substrate and one of the film.", "interface_dipole_eV": "How far joining raises the film's levels against the substrate's, from where a common vacuum level puts them."}, "search": ["the learned potential PET-MAD, with D3's dispersion, relaxed 32 placings, and has a work of separation of 1.59 J/m² for this one", "InNbO₄ ends, before relaxing and in one cell of its face, in InNbO₂, O₂ at 0.8 Å, O₂ at 2.0 Å, InNbO₂ at 2.7 Å", "La₂Zr₂O₇ ends, before relaxing and in one cell of its face, in O₂, LaZr at 0.3 Å, O₂ at 0.7 Å, La₂Zr₂O₆ at 2.2 Å (the cut goes through a plane of O₄, and leaves it partly filled, with O₂)"], "other_endings": [], "bonding": "shortest distance across 2.09 Å (O–Nb, the film's atom first); contacts within 1.17 times their covalent radii and 0.7 Å of both atoms' shortest: O–Nb 2.6 per nm² at 2.09–2.26 Å, O–In 2.6 per nm² at 2.09–2.16 Å, Zr–O 2.6 per nm² at 2.12–2.33 Å, La–O 3.9 per nm² at 2.54–3.16 Å", "structure": {"cell_A": [[-0.087, 7.547, 0.0], [-10.293, 0.0, 0.0], [0.0, 0.0, 53.76]], "symbols": "O O Nb In O O O O In Nb O O O O Nb In O O O O In Nb O O O O Nb In O O O O In Nb O O O O Nb In O O O O In Nb O O O O Nb In O O O O In Nb O O O O Nb In O O O O In Nb O O O O Nb In O O O O In Nb O O O O Nb In O O O O In Nb O O O O Nb In O O O O In Nb O O O O Nb In O O O O In Nb O O O O La Zr O O La La Zr Zr O O O O O O O O O O La La Zr Zr O O O O La La Zr Zr O O O O O O O O O O La La Zr Zr O O O O La La Zr Zr O O O O O O O O O O La La Zr Zr O O O O La La Zr Zr O O O O O O O O O O La La Zr Zr O O O O La La Zr Zr O O O O O O O O La Zr O O", "substrate_atoms": 120, "positions_from_the_learned_potential_A": [[-3.39, 4.56, 7.36], [-3.86, 1.05, 7.31], [-3.87, 2.82, 8.02], [-3.61, 6.58, 7.94], [-0.44, 3.19, 8.42], [-1.75, 7.21, 8.56], [-3.0, 2.55, 9.65], [-4.62, 6.24, 9.74], [-1.17, 3.42, 10.36], [-1.14, 7.19, 10.28], [-0.33, 1.37, 10.54], [-2.09, 5.29, 10.56], [-2.71, 0.0, 11.35], [-4.52, 3.93, 11.42], [-3.73, 5.63, 11.63], [-3.72, 1.82, 11.64], [-0.2, 6.62, 12.15], [-1.95, 2.85, 12.31], [-2.97, 5.52, 13.35], [-4.68, 1.75, 13.51], [-1.2, 6.56, 14.01], [-1.16, 2.77, 14.02], [-0.4, 4.48, 14.23], [-2.11, 0.85, 14.26], [-2.78, 3.1, 15.11], [-4.57, 7.02, 15.14], [-3.73, 1.18, 15.35], [-3.77, 4.94, 15.36], [-0.2, 2.2, 15.86], [-2.0, 5.98, 16.02], [-2.97, 1.09, 17.07], [-4.77, 4.87, 17.22], [-1.2, 2.12, 17.72], [-1.24, 5.88, 17.74], [-0.4, 0.05, 17.94], [-2.2, 3.97, 17.98], [-2.86, 6.21, 18.82], [-4.57, 2.59, 18.86], [-3.82, 4.3, 19.06], [-3.77, 0.51, 19.08], [-0.29, 5.31, 19.58], [-2.0, 1.55, 19.73], [-3.06, 4.22, 20.8], [-4.76, 0.44, 20.94], [-1.29, 5.23, 21.42], [-1.27, 1.46, 21.45], [-0.46, 3.15, 21.65], [-2.28, 7.07, 21.73], [-2.87, 1.81, 22.53], [-4.65, 5.71, 22.62], [-3.88, 7.43, 22.82], [-3.84, 3.66, 22.82], [-0.33, 0.87, 23.3], [-2.0, 4.57, 23.46], [-3.21, 7.47, 24.53], [-4.72, 3.76, 24.73], [-1.32, 0.68, 25.12], [-1.11, 4.24, 25.1], [-1.1, 6.04, 25.83], [-2.02, 2.77, 25.68], [-8.54, 4.56, 7.36], [-9.01, 1.05, 7.31], [-9.02, 2.82, 8.02], [-8.75, 6.58, 7.94], [-5.59, 3.19, 8.42], [-6.89, 7.21, 8.56], [-8.15, 2.55, 9.65], [-9.77, 6.24, 9.74], [-6.31, 3.42, 10.36], [-6.29, 7.19, 10.28], [-5.48, 1.37, 10.54], [-7.24, 5.29, 10.56], [-7.85, 0.0, 11.35], [-9.66, 3.93, 11.42], [-8.87, 5.63, 11.63], [-8.86, 1.82, 11.64], [-5.34, 6.62, 12.15], [-7.1, 2.85, 12.31], [-8.12, 5.52, 13.35], [-9.83, 1.75, 13.51], [-6.35, 6.56, 14.01], [-6.3, 2.77, 14.02], [-5.55, 4.48, 14.23], [-7.26, 0.85, 14.26], [-7.92, 3.1, 15.11], [-9.72, 7.02, 15.14], [-8.88, 1.18, 15.35], [-8.92, 4.94, 15.36], [-5.35, 2.2, 15.86], [-7.15, 5.98, 16.02], [-8.12, 1.09, 17.07], [-9.92, 4.87, 17.22], [-6.35, 2.12, 17.72], [-6.39, 5.88, 17.74], [-5.55, 0.05, 17.94], [-7.34, 3.97, 17.98], [-8.01, 6.21, 18.82], [-9.72, 2.59, 18.86], [-8.96, 4.3, 19.06], [-8.92, 0.51, 19.08], [-5.44, 5.31, 19.58], [-7.15, 1.55, 19.73], [-8.16, 4.22, 20.77], [-9.94, 0.42, 20.93], [-6.39, 5.26, 21.43], [-6.37, 1.46, 21.43], [-5.62, 3.17, 21.7], [-7.42, 7.07, 21.71], [-8.02, 1.74, 22.49], [-9.84, 5.67, 22.58], [-9.08, 7.39, 22.71], [-8.93, 3.61, 22.69], [-5.45, 0.89, 23.3], [-7.25, 4.73, 23.4], [-8.55, 7.31, 24.51], [-9.71, 3.52, 24.65], [-6.56, 0.64, 25.02], [-6.38, 4.43, 25.04], [-6.16, 6.23, 25.54], [-7.29, 2.6, 25.11], [-0.15, 0.94, 46.45], [-0.19, 4.34, 46.45], [-8.98, 6.45, 46.26], [-9.35, 2.65, 46.12], [-7.84, 4.13, 45.9], [-7.82, 1.18, 45.88], [-1.5, 4.57, 44.46], [-1.45, 0.73, 44.42], [-6.66, 4.45, 44.28], [-6.62, 0.88, 44.26], [-10.18, 6.43, 44.4], [-2.63, 2.64, 44.29], [-5.69, 2.67, 44.38], [-6.97, 6.44, 44.72], [-9.99, 2.66, 44.26], [-3.04, 6.41, 44.32], [-7.92, 4.28, 42.76], [-5.32, 4.83, 42.72], [-5.27, 0.47, 42.73], [-7.87, 1.07, 42.74], [-3.95, 2.66, 42.46], [-9.34, 6.43, 42.29], [-9.2, 2.66, 42.32], [-4.01, 6.43, 42.48], [-0.12, 1.06, 42.03], [-2.68, 0.45, 42.01], [-2.73, 4.88, 42.0], [-0.15, 4.24, 42.02], [-6.56, 0.77, 40.43], [-6.6, 4.54, 40.43], [-1.41, 0.77, 40.43], [-1.45, 4.54, 40.43], [-5.26, 2.66, 40.43], [-7.93, 6.42, 40.43], [-0.62, 6.44, 40.43], [-2.29, 2.65, 40.43], [-4.87, 6.42, 40.43], [-8.33, 2.66, 40.43], [-2.68, 0.46, 38.8], [-0.14, 1.08, 38.8], [-0.17, 4.23, 38.8], [-2.73, 4.86, 38.8], [-9.19, 6.43, 38.48], [-4.01, 2.66, 38.47], [-4.05, 6.43, 38.47], [-9.15, 2.66, 38.47], [-5.33, 4.85, 38.15], [-7.87, 4.24, 38.15], [-7.84, 1.09, 38.14], [-5.28, 0.45, 38.15], [-1.45, 4.54, 36.52], [-1.41, 0.77, 36.52], [-6.6, 4.54, 36.52], [-6.55, 0.77, 36.52], [-0.16, 6.44, 36.52], [-2.75, 2.65, 36.52], [-5.72, 2.66, 36.52], [-7.48, 6.42, 36.52], [-9.97, 2.65, 36.52], [-3.23, 6.43, 36.52], [-7.87, 4.24, 34.89], [-5.33, 4.85, 34.9], [-5.27, 0.45, 34.9], [-7.84, 1.09, 34.9], [-4.0, 2.66, 34.57], [-9.2, 6.43, 34.57], [-9.15, 2.66, 34.57], [-4.05, 6.43, 34.57], [-0.14, 1.08, 34.24], [-2.68, 0.47, 34.25], [-2.73, 4.86, 34.24], [-0.17, 4.23, 34.24], [-6.56, 0.77, 32.61], [-6.6, 4.54, 32.61], [-1.41, 0.77, 32.61], [-1.45, 4.54, 32.61], [-5.26, 2.66, 32.61], [-7.93, 6.42, 32.61], [-0.62, 6.44, 32.61], [-2.29, 2.65, 32.62], [-4.87, 6.42, 32.61], [-8.33, 2.66, 32.61], [-2.74, 0.44, 31.07], [-0.22, 1.16, 30.87], [-0.23, 4.15, 30.89], [-2.78, 4.92, 31.07], [-9.27, 6.41, 30.69], [-3.99, 2.66, 30.59], [-4.09, 6.44, 30.59], [-9.13, 2.66, 30.72], [-5.37, 4.82, 30.26], [-7.91, 4.37, 30.6], [-7.89, 0.93, 30.62], [-5.34, 0.47, 30.3], [-1.63, 4.69, 28.64], [-1.54, 0.71, 28.68], [-6.83, 4.35, 28.91], [-6.81, 0.93, 28.92], [-0.09, 6.49, 28.71], [-2.51, 2.67, 28.91], [-5.7, 2.65, 28.76], [-7.45, 6.38, 28.79], [-8.39, 2.62, 28.72], [-3.14, 6.5, 28.74], [-7.43, 4.35, 26.86], [-7.49, 0.86, 26.97], [-8.99, 6.37, 26.78], [-8.81, 2.61, 26.58], [-10.24, 1.07, 26.65], [-10.22, 4.04, 27.08]], "relaxed_positions_A": [[-3.39, 4.56, 7.36], [-3.86, 1.05, 7.31], [-3.87, 2.82, 8.02], [-3.61, 6.58, 7.94], [-0.44, 3.19, 8.42], [-1.75, 7.21, 8.56], [-3.0, 2.55, 9.65], [-4.62, 6.24, 9.74], [-1.17, 3.42, 10.36], [-1.14, 7.19, 10.28], [-0.33, 1.37, 10.54], [-2.09, 5.29, 10.56], [-2.71, 0.0, 11.35], [-4.52, 3.93, 11.42], [-3.73, 5.63, 11.63], [-3.72, 1.82, 11.64], [-0.2, 6.62, 12.15], [-1.95, 2.85, 12.31], [-2.97, 5.52, 13.35], [-4.68, 1.75, 13.51], [-1.2, 6.56, 14.01], [-1.16, 2.77, 14.02], [-0.4, 4.48, 14.23], [-2.11, 0.85, 14.26], [-2.78, 3.1, 15.11], [-4.57, 7.02, 15.14], [-3.73, 1.18, 15.35], [-3.77, 4.94, 15.36], [-0.2, 2.2, 15.86], [-2.0, 5.98, 16.02], [-2.97, 1.09, 17.07], [-4.77, 4.87, 17.22], [-1.2, 2.12, 17.72], [-1.24, 5.88, 17.74], [-0.4, 0.05, 17.94], [-2.2, 3.97, 17.98], [-2.86, 6.21, 18.82], [-4.57, 2.59, 18.86], [-3.82, 4.3, 19.06], [-3.77, 0.51, 19.08], [-0.29, 5.31, 19.58], [-2.0, 1.55, 19.73], [-3.07, 4.21, 20.79], [-4.77, 0.43, 20.94], [-1.3, 5.23, 21.44], [-1.26, 1.45, 21.46], [-0.46, 3.14, 21.64], [-2.29, 7.08, 21.72], [-2.87, 1.81, 22.53], [-4.64, 5.7, 22.63], [-3.89, 7.42, 22.83], [-3.83, 3.65, 22.85], [-0.33, 0.86, 23.3], [-1.99, 4.57, 23.47], [-3.22, 7.48, 24.53], [-4.73, 3.74, 24.76], [-1.32, 0.68, 25.13], [-1.11, 4.24, 25.12], [-1.09, 6.06, 25.8], [-2.03, 2.75, 25.65], [-8.54, 4.56, 7.36], [-9.01, 1.05, 7.31], [-9.02, 2.82, 8.02], [-8.75, 6.58, 7.94], [-5.59, 3.19, 8.42], [-6.89, 7.21, 8.56], [-8.15, 2.55, 9.65], [-9.77, 6.24, 9.74], [-6.31, 3.42, 10.36], [-6.29, 7.19, 10.28], [-5.48, 1.37, 10.54], [-7.24, 5.29, 10.56], [-7.85, 0.0, 11.35], [-9.66, 3.93, 11.42], [-8.87, 5.63, 11.63], [-8.86, 1.82, 11.64], [-5.34, 6.62, 12.15], [-7.1, 2.85, 12.31], [-8.12, 5.52, 13.35], [-9.83, 1.75, 13.51], [-6.35, 6.56, 14.01], [-6.3, 2.77, 14.02], [-5.55, 4.48, 14.23], [-7.26, 0.85, 14.26], [-7.92, 3.1, 15.11], [-9.72, 7.02, 15.14], [-8.88, 1.18, 15.35], [-8.92, 4.94, 15.36], [-5.35, 2.2, 15.86], [-7.15, 5.98, 16.02], [-8.12, 1.09, 17.07], [-9.92, 4.87, 17.22], [-6.35, 2.12, 17.72], [-6.39, 5.88, 17.74], [-5.55, 0.05, 17.94], [-7.34, 3.97, 17.98], [-8.01, 6.21, 18.82], [-9.72, 2.59, 18.86], [-8.96, 4.3, 19.06], [-8.92, 0.51, 19.08], [-5.44, 5.31, 19.58], [-7.15, 1.55, 19.73], [-8.16, 4.21, 20.76], [-9.94, 0.41, 20.92], [-6.38, 5.26, 21.45], [-6.37, 1.46, 21.44], [-5.61, 3.16, 21.7], [-7.42, 7.07, 21.7], [-8.02, 1.74, 22.48], [-9.83, 5.66, 22.57], [-9.07, 7.39, 22.72], [-8.93, 3.61, 22.7], [-5.45, 0.88, 23.3], [-7.25, 4.72, 23.4], [-8.53, 7.31, 24.5], [-9.72, 3.51, 24.65], [-6.55, 0.65, 25.04], [-6.38, 4.43, 25.06], [-6.13, 6.24, 25.53], [-7.3, 2.61, 25.11], [-0.16, 0.96, 46.49], [-0.2, 4.35, 46.49], [-8.99, 6.46, 46.29], [-9.36, 2.67, 46.15], [-7.85, 4.15, 45.94], [-7.83, 1.19, 45.92], [-1.52, 4.58, 44.49], [-1.46, 0.74, 44.46], [-6.67, 4.46, 44.31], [-6.63, 0.89, 44.3], [-10.19, 6.44, 44.44], [-2.64, 2.65, 44.33], [-5.7, 2.68, 44.41], [-6.98, 6.45, 44.75], [-10.0, 2.67, 44.3], [-3.05, 6.42, 44.36], [-7.93, 4.29, 42.8], [-5.34, 4.84, 42.76], [-5.28, 0.48, 42.76], [-7.88, 1.08, 42.78], [-3.97, 2.67, 42.49], [-9.35, 6.44, 42.32], [-9.22, 2.67, 42.36], [-4.02, 6.44, 42.52], [-0.13, 1.07, 42.07], [-2.69, 0.46, 42.05], [-2.74, 4.89, 42.04], [-0.17, 4.25, 42.06], [-6.57, 0.78, 40.47], [-6.61, 4.56, 40.47], [-1.42, 0.78, 40.47], [-1.47, 4.56, 40.46], [-5.28, 2.68, 40.47], [-7.95, 6.44, 40.47], [-0.63, 6.45, 40.46], [-2.3, 2.66, 40.47], [-4.88, 6.44, 40.47], [-8.34, 2.67, 40.47], [-2.69, 0.47, 38.84], [-0.15, 1.09, 38.84], [-0.18, 4.24, 38.84], [-2.75, 4.87, 38.84], [-9.21, 6.44, 38.51], [-4.02, 2.67, 38.51], [-4.06, 6.44, 38.51], [-9.16, 2.67, 38.51], [-5.34, 4.86, 38.19], [-7.88, 4.25, 38.19], [-7.85, 1.1, 38.18], [-5.29, 0.46, 38.18], [-1.47, 4.56, 36.56], [-1.42, 0.78, 36.56], [-6.61, 4.55, 36.56], [-6.57, 0.78, 36.56], [-0.18, 6.45, 36.56], [-2.76, 2.66, 36.56], [-5.74, 2.68, 36.56], [-7.49, 6.44, 36.56], [-9.99, 2.66, 36.56], [-3.24, 6.45, 36.56], [-7.88, 4.25, 34.93], [-5.34, 4.87, 34.93], [-5.29, 0.47, 34.93], [-7.85, 1.1, 34.93], [-4.02, 2.67, 34.6], [-9.21, 6.44, 34.6], [-9.17, 2.67, 34.6], [-4.06, 6.44, 34.6], [-0.15, 1.09, 34.28], [-2.69, 0.48, 34.28], [-2.75, 4.88, 34.27], [-0.19, 4.24, 34.28], [-6.57, 0.78, 32.65], [-6.61, 4.56, 32.65], [-1.42, 0.78, 32.65], [-1.47, 4.56, 32.65], [-5.28, 2.68, 32.65], [-7.95, 6.44, 32.65], [-0.63, 6.45, 32.65], [-2.3, 2.66, 32.65], [-4.88, 6.44, 32.65], [-8.34, 2.67, 32.65], [-2.75, 0.46, 31.09], [-0.23, 1.17, 30.9], [-0.25, 4.15, 30.91], [-2.79, 4.92, 31.09], [-9.28, 6.42, 30.73], [-4.01, 2.67, 30.63], [-4.1, 6.46, 30.63], [-9.14, 2.67, 30.76], [-5.38, 4.84, 30.26], [-7.92, 4.38, 30.62], [-7.9, 0.95, 30.63], [-5.35, 0.48, 30.31], [-1.65, 4.7, 28.69], [-1.54, 0.73, 28.75], [-6.84, 4.37, 28.93], [-6.82, 0.94, 28.94], [-0.09, 6.5, 28.72], [-2.55, 2.68, 28.91], [-5.73, 2.66, 28.76], [-7.47, 6.4, 28.8], [-8.43, 2.64, 28.73], [-3.14, 6.51, 28.78], [-7.44, 4.37, 26.86], [-7.49, 0.87, 26.98], [-9.02, 6.38, 26.81], [-8.81, 2.62, 26.59], [-10.24, 1.08, 26.66], [-10.25, 4.06, 27.05]], "largest_force_eV_per_A": 0.049}, "notes_on_the_results": {"warnings": ["In the slab of La₂Zr₂O₇, the elements' potentials have shifted from the bulk's by amounts that differ by 0.27 eV, and their mean places its edges.", "La₂Zr₂O₇'s bare levels, and so the dipole, are those of its partly filled plane, and may be far from a real surface's. So may the line-up, where the crystals hardly bond.", "The joined cell has rearranged, moving an atom of O in La₂Zr₂O₇ by 1.6 Å, and another search could end elsewhere."]}, "run_times": ["structure search with the learned potential PET-MAD and D3 (230 atoms): 899 s on 16 vCPUs (AMD EPYC).", "r²SCAN+rVV10 potentials and edges of a bulk crystal in our DFT code, 2 runs (12 to 22 atoms): 7 to 9 s each on 16 vCPUs (AMD EPYC).", "HSE06 band edges of a bulk crystal in our DFT code (12 atoms): 10 s on 16 vCPUs (AMD EPYC).", "HSE06 band edges of a bulk crystal in our DFT code (22 atoms): 13 s on 60 vCPUs (AMD EPYC).", "r²SCAN+rVV10 relaxation of a slab in our DFT code, 3 runs (110 to 230 atoms): 81 to 556 s each on 16 vCPUs (AMD EPYC).", "r²SCAN+rVV10 single point of a slab in our DFT code, 3 runs (110 to 230 atoms): 61 to 241 s each on 16 vCPUs (AMD EPYC)."]}